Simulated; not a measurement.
{"title": "Ordered monolayers of R–COOH (R = pentafluorophenyl) on bare anatase TiO₂(101)", "method": "Plane-wave PAW DFT in VASP 6.6.1, at 0 K with no vibrations. rev-vdW-DF2 relaxed the structures, and r²SCAN+rVV10, optB88-vdW and BEEF-vdW are single points on those. The three vdW-DFs use VASP's recommended PAW datasets at 500 eV, and r²SCAN+rVV10 harder ones at 600 eV. The single points have real-space projectors, a dipole correction and on a metal a finer mesh of k-points than the relaxations. Smearing is Gaussian, of 0.15 eV on a metal and otherwise 0.03, and energies are extrapolated to none. At each density, rigid molecules with extended chains were packed from random starts, the learned potential PET-MAD-S with D3 relaxed and varied the best of those, and DFT relaxed the lowest few. The free molecule is the lowest of up to four conformers, with its chain extended. A second search on the potential began from the lowest arrangements of the heads and their protons that it had found with ethyl tails.", "known_errors": "This kind of calculation missed our marks against measured monolayers, each of which was compared at its measured density, or else at the one with the lowest energy per molecule. For 33 layers the change of work function was off by 0.5 to 0.6 eV (69 to 87%, by the functional), mostly too negative, which is about as poor as guessing one value. Only 8 of those were measured from a clean face, and there rev-vdW-DF2 was off by 0.4 eV (56%). The tilts of 22 were off by 23° (109%), mostly too large. The thicknesses of 13 were off by 18%, and the densities of 18 by 19%, both mostly too small. The energies are unchecked. A second, harder search of 55 random layers found a packing over 0.1 eV lower for 3 of them, by up to 0.3 eV (16%). It moved their changes of work function, which depend strongly on the packing, by about 0.14 eV (12%) on average, and by up to 1.6 eV. Finer k-points moved 16 layers' energies by at most 0.02 eV (0.3% on average). The layer is a perfect crystal with at most three molecules in its cell, on a flat face. So small a cell can space the heads unevenly, which overstates a layer's crowding. A real layer has disordered chains, domains and pinholes, and may rebuild the face, as thiolates do on Cu, Ag and Au by binding adatoms. The search started from the stated form of the head, with acidic protons free to move, so another form may be lower. No barrier to forming the layer, or to its falling apart, was calculated. The energies leave out the entropy that a gas loses on binding, and any solvent, so they don't by themselves say which density forms. ", "face": {"name": "bare anatase TiO₂(101)", "made": "The slab was cut from the bulk crystal, with 4 corrugated layers, of which the lowest is held. Its back is bare and relaxed. It keeps the lattice constants of r²SCAN+rVV10, and was relaxed again in each layer's own cell."}, "molecule": {"formula": "C₇HF₅O₂", "smiles": "OC(=O)c1c(F)c(F)c(F)c(F)c1F", "R": "pentafluorophenyl"}, "equation": "R–COOH → RCOO* + H*", "notation": "* marks what is on the face, and a negative energy is downhill from the clean face and the gas. The H* is on one of the face's anions. A tilt is from the face's normal, and the thickness runs from the clean face's highest atom to each molecule's highest, both other than H, and is averaged over the cell's molecules. The change of work function is that of the vacuum level over the face, against that under the slab. It leaves out band bending.", "layers": [{"molecules_per_nm²": 3.45, "area_per_molecule_Å²": 29.0, "molecules_in_the_cell": 2, "k_points": "2×2", "energy_of_the_equation_per_molecule_eV": {"rev-vdW-DF2": -1.71, "r²SCAN+rVV10": -1.99, "optB88-vdW": -2.03, "BEEF-vdW": -1.31}, "energy_per_area_in_rev-vdW-DF2_eV_per_nm²": -5.9, "change_of_work_function_eV": {"rev-vdW-DF2": -0.01, "r²SCAN+rVV10": 0.0, "optB88-vdW": 0.0, "BEEF-vdW": 0.1}, "tilt_of_each_tail_degrees": [43, 31], "thickness_Å": 6.5, "each_molecule's_bonds_to_the_face_Å": ["O–Ti 2.02", "O–Ti 2.04, O–Ti 2.09"], "packings_relaxed_with_the_potential": 446, "DFT's_other_packings_above_it_eV_per_molecule": [0.02, 0.21]}, {"molecules_per_nm²": 2.58, "area_per_molecule_Å²": 38.7, "molecules_in_the_cell": 1, "k_points": "3×3", "energy_of_the_equation_per_molecule_eV": {"rev-vdW-DF2": -1.72, "r²SCAN+rVV10": -2.0, "optB88-vdW": -2.05, "BEEF-vdW": -1.32}, "energy_per_area_in_rev-vdW-DF2_eV_per_nm²": -4.4, "change_of_work_function_eV": {"rev-vdW-DF2": -0.62, "r²SCAN+rVV10": -0.6, "optB88-vdW": -0.61, "BEEF-vdW": -0.54}, "tilt_of_each_tail_degrees": [53], "thickness_Å": 5.1, "each_molecule's_bonds_to_the_face_Å": ["O–Ti 2.08, O–Ti 2.10"], "packings_relaxed_with_the_potential": 197, "DFT's_other_packings_above_it_eV_per_molecule": [0.15, 0.21]}, {"molecules_per_nm²": 2.07, "area_per_molecule_Å²": 48.4, "molecules_in_the_cell": 2, "k_points": "2×2", "energy_of_the_equation_per_molecule_eV": {"rev-vdW-DF2": -1.63, "r²SCAN+rVV10": -1.9, "optB88-vdW": -1.92, "BEEF-vdW": -1.21}, "energy_per_area_in_rev-vdW-DF2_eV_per_nm²": -3.4, "change_of_work_function_eV": {"rev-vdW-DF2": -0.58, "r²SCAN+rVV10": -0.57, "optB88-vdW": -0.57, "BEEF-vdW": -0.51}, "tilt_of_each_tail_degrees": [52, 51], "thickness_Å": 5.2, "each_molecule's_bonds_to_the_face_Å": ["O–Ti 2.08, O–Ti 2.09", "O–Ti 2.06, O–Ti 2.10"], "packings_relaxed_with_the_potential": 448, "DFT's_other_packings_above_it_eV_per_molecule": [0.04, 0.11]}], "between_the_densities": {"molecules_per_nm²_with_the_lowest_energy_per_molecule": {"rev-vdW-DF2": 2.58, "r²SCAN+rVV10": 2.58, "optB88-vdW": 2.58, "BEEF-vdW": 2.58}, "one_density_is_within_0.05_eV_of_the_lowest_in_every_method": true, "energy_of_each_added_molecule_eV": {"from 2.07 to 2.58 per nm²": {"rev-vdW-DF2": -2.1, "r²SCAN+rVV10": -2.4, "optB88-vdW": -2.6, "BEEF-vdW": -1.8}, "from 2.58 to 3.45 per nm²": {"rev-vdW-DF2": -1.7, "r²SCAN+rVV10": -1.9, "optB88-vdW": -2.0, "BEEF-vdW": -1.3}}, "note": "An added molecule's energy is a small difference between two layers, which magnifies their errors several times."}, "structure_of_one_layer": {"molecules_per_nm²": 3.45, "cell_Å": [[-5.663, -5.124, 0.0], [5.663, -5.124, 0.0], [0.0, 0.0, 42.0]], "atoms_Å": ["O 1.89 -3.60 1.00 held", "Ti 1.89 -2.00 1.88 held", "O -1.89 -6.62 1.66 held", "O -3.78 -5.16 2.40 held", "Ti 1.89 -4.78 2.41 held", "O 1.89 -2.95 3.38 held", "O -1.89 -5.21 4.48", "Ti 1.89 -3.46 5.32", "O -1.89 -8.17 5.39", "O -3.78 -6.68 5.98", "Ti -1.89 -6.31 6.07", "O 1.90 -4.49 6.89", "O -1.89 -6.68 8.06", "Ti 1.88 -4.88 8.82", "O 3.77 -4.48 8.95", "O 1.88 -3.00 9.52", "Ti -1.89 -7.74 9.67", "O -1.88 -5.89 10.43", "O -2.00 -8.05 11.61", "Ti -1.88 -6.19 12.35", "O -3.78 -5.87 12.50", "O 1.91 -4.41 13.21", "Ti 3.83 -4.03 13.14", "O -1.88 -7.36 13.98", "O -1.89 -3.60 1.00 held", "Ti -1.89 -2.00 1.88 held", "O -0.00 -1.50 1.66 held", "O 3.77 -5.16 2.40 held", "Ti -1.89 -4.78 2.41 held", "O -1.89 -2.95 3.38 held", "O -0.00 -0.08 4.48", "Ti -1.89 -3.46 5.32", "O -0.00 -3.05 5.40", "O 3.77 -6.68 5.98", "Ti -0.00 -1.19 6.08", "O -1.91 -4.49 6.88", "O -0.01 -1.56 8.02", "Ti -1.89 -4.87 8.81", "O -0.01 -4.50 8.91", "O -1.89 -3.00 9.51", "Ti -0.00 -2.64 9.66", "O -0.00 -0.84 10.38", "O -0.02 -3.04 11.59", "Ti -0.00 -1.19 12.34", "O 3.76 -5.89 12.50", "O -1.92 -4.42 13.28", "Ti -0.00 -3.89 13.35", "O 0.01 -2.18 13.92", "O -0.00 -8.72 1.00 held", "Ti -0.00 -7.13 1.88 held", "O 1.89 -6.62 1.66 held", "O -0.00 -5.16 2.40 held", "Ti -0.00 -9.90 2.41 held", "O -0.00 -8.08 3.38 held", "O 1.88 -5.21 4.48", "Ti -0.00 -8.60 5.32", "O 1.88 -8.17 5.39", "O -0.00 -6.67 5.99", "Ti 1.88 -6.30 6.07", "O -0.01 -9.60 6.90", "O 1.88 -6.69 8.06", "Ti -0.01 -10.02 8.83", "O -3.79 -4.48 8.95", "O -0.00 -8.14 9.61", "Ti 1.88 -7.74 9.67", "O 1.86 -5.90 10.44", "O 2.01 -8.06 11.63", "Ti 1.85 -6.19 12.36", "O -0.02 -5.85 12.48", "O -0.00 -9.45 12.68", "Ti -3.84 -4.00 13.17", "O 1.75 -7.33 13.98", "O -0.03 -6.73 15.86", "C -0.33 -5.52 16.03", "O 0.05 -4.57 15.25", "C -1.22 -5.14 17.17", "C -1.37 -5.97 18.30", "F -0.63 -7.08 18.46", "C -2.28 -5.67 19.32", "F -2.40 -6.48 20.39", "C -3.07 -4.53 19.23", "F -3.96 -4.25 20.19", "C -2.94 -3.68 18.13", "F -3.69 -2.57 18.04", "C -2.02 -3.99 17.13", "F -1.96 -3.12 16.10", "O -4.54 -4.60 15.05", "C -5.69 -4.85 15.53", "O -6.82 -4.56 14.99", "C -5.78 -5.55 16.84", "C -6.81 -5.24 17.74", "F -7.69 -4.26 17.48", "C -6.95 -5.91 18.95", "F -7.93 -5.58 19.81", "C -6.08 -6.96 19.26", "F -6.24 -7.65 20.40", "C -5.07 -7.30 18.37", "F -4.25 -8.34 18.66", "C -4.90 -6.59 17.18", "F -3.90 -6.95 16.37", "H 1.14 -7.07 14.76", "H -1.32 -7.20 14.78"]}, "run_times": ["rev-vdW-DF2 relaxation of a molecule in VASP, with the learned potential PET-MAD-S choosing the steps, 2 runs (15 atoms): 304 to 451 s each on 32 vCPUs (AMD EPYC).", "single points of a molecule in VASP, in rev-vdW-DF2, optB88-vdW, BEEF-vdW (15 atoms): 378 s on 32 vCPUs (AMD EPYC).", "single points of a molecule in VASP, in r²SCAN+rVV10 (15 atoms): 400 s on 32 vCPUs (AMD EPYC).", "search over packings with the learned potential PET-MAD-S and D3, 12 runs (94 to 150 atoms): 800 to 2,511 s each on 32 vCPUs (AMD EPYC, Intel Xeon).", "rev-vdW-DF2 relaxation in VASP, with the learned potential PET-MAD-S choosing the steps, 15 runs (63 to 150 atoms): 449 to 4,328 s each on 32 vCPUs (AMD EPYC, Intel Xeon).", "single points in VASP, in rev-vdW-DF2, optB88-vdW, BEEF-vdW, 5 runs (63 to 150 atoms): 607 to 3,277 s each on 32 vCPUs (AMD EPYC).", "single points in VASP, in r²SCAN+rVV10, 6 runs (48 to 150 atoms): 958 to 7,961 s each on 32 vCPUs (AMD EPYC, Intel Xeon).", "single points in VASP, in rev-vdW-DF2, with spin, 3 runs (63 to 150 atoms): 458 to 2,177 s each on 32 vCPUs (AMD EPYC).", "search over packings with the learned potential PET-MAD-S and D3, 6 runs (59 to 63 atoms): 293 to 545 s each on 16 vCPUs (AMD EPYC, Intel Xeon).", "rev-vdW-DF2 relaxation in VASP, with the learned potential PET-MAD-S choosing the steps, 2 runs (48 atoms): 874 to 1,285 s each on 16 vCPUs (AMD EPYC).", "single points in VASP, in rev-vdW-DF2, optB88-vdW, BEEF-vdW (48 atoms): 665 s on 16 vCPUs (Intel Xeon)."]}